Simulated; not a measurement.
{"series": "Si at the grain boundaries of Cu (fcc)", "what_changes": "the boundary", "about": "These values are gathered from the members' own records, and the series may have further members that aren't given here. A pair of members is compared in the methods that have both. The methods disagree on it if two put it in opposite orders, each by more than any stated margin, and it's otherwise too close to tell if one is within that margin. Signs are counted likewise. A percentage is null where the mean size is within the margin. Agreement between methods doesn't show that they're right.", "quantities": [{"quantity": "segregation energy, in eV: the guest's lowest form at the boundary less its lowest in the bulk, so negative where it's bound", "methods_and_checks": ["r²SCAN relaxations, from a learned potential's search, with the other methods as single points on those structures, scaled to their own lattices. They're at 0 K, with one guest in a small periodic cell. In our tests on 14 cases in metals, twice the area moved the lowest segregation energy by 0.04 eV on average (6% of the mean size, and at most 0.20 eV), and the change in the work of separation by 0.05 eV on average (5% of the mean size, and at most 0.39 eV). Harder searches on other potentials found a form over 0.05 eV lower, in the bulk or at the boundary, in none of 40 random cases, and on the faces in 1 of 40. This sort missed its lab check, of segregation energies in metals. Differences between guests' enthalpies in one metal were off by 0.43 eV, or 139% of their measured size. The median of three of our higher-energy boundaries stood for a polycrystal. Ours is the lowest site's energy at 0 K, while a measurement is made hot, and averages over many sites."], "members": [{"member": "Σ3 (111)[1-10] symmetric tilt boundary", "r²SCAN": -0.02, "PBEsol": -0.02, "RPBE": -0.01}, {"member": "Σ11 (113)[1-10] symmetric tilt boundary", "r²SCAN": -0.08, "PBEsol": -0.09, "RPBE": -0.06}, {"member": "Σ7 (111) twist boundary", "r²SCAN": -0.12, "PBEsol": -0.12, "RPBE": -0.09}, {"member": "Σ3 (112)[1-10] symmetric tilt boundary", "r²SCAN": -0.16, "PBEsol": -0.15, "RPBE": -0.16}, {"member": "Σ9 (114)[1-10] symmetric tilt boundary", "r²SCAN": -0.12, "PBEsol": -0.12, "RPBE": -0.09}, {"member": "Σ9 (111)/(-1-15)[1-10] asymmetric tilt boundary", "r²SCAN": -0.22, "PBEsol": -0.21, "RPBE": -0.21}, {"member": "Σ27 (115)[1-10] symmetric tilt boundary", "r²SCAN": -0.13, "PBEsol": -0.13, "RPBE": -0.11}, {"member": "Σ11 (332)[1-10] symmetric tilt boundary", "r²SCAN": -0.21, "PBEsol": -0.21, "RPBE": -0.21}, {"member": "Σ5 (001) twist boundary", "r²SCAN": -0.14, "PBEsol": -0.15, "RPBE": -0.14}, {"member": "Σ13 (320)[001] symmetric tilt boundary", "r²SCAN": -0.31, "PBEsol": -0.31, "RPBE": -0.31}, {"member": "Σ9 (221)[1-10] symmetric tilt boundary", "r²SCAN": -0.22, "PBEsol": -0.23, "RPBE": -0.2}, {"member": "Σ19 (331)[1-10] symmetric tilt boundary", "r²SCAN": -0.21, "PBEsol": -0.21, "RPBE": -0.19}, {"member": "Σ13 (431)[-111] symmetric tilt boundary", "r²SCAN": -0.36, "PBEsol": -0.36, "RPBE": -0.36}, {"member": "Σ13 (510)[001] symmetric tilt boundary", "r²SCAN": -0.34, "PBEsol": -0.33, "RPBE": -0.31}, {"member": "Σ7 (321)[-111] symmetric tilt boundary", "r²SCAN": -0.39, "PBEsol": -0.39, "RPBE": -0.38}, {"member": "Σ5 (310)[001] symmetric tilt boundary", "r²SCAN": -0.35, "PBEsol": -0.34, "RPBE": -0.31}, {"member": "Σ17 (410)[001] symmetric tilt boundary", "r²SCAN": -0.33, "PBEsol": -0.33, "RPBE": -0.31}, {"member": "Σ5 (210)[001] symmetric tilt boundary", "r²SCAN": -0.38, "PBEsol": -0.38, "RPBE": -0.35}], "agreement": {"margin": 0.05, "all methods": {"on_each_member's_sign": {"agree": 17, "disagree": 0, "too_close_to_tell": 1}, "on_each_pair's_order": {"agree": 109, "disagree": 0, "too_close_to_tell": 44}}, "PBEsol against r²SCAN": {"on_each_member's_sign": {"agree": 17, "disagree": 0, "too_close_to_tell": 1}, "on_each_pair's_order": {"agree": 114, "disagree": 0, "too_close_to_tell": 39}, "mean_difference": 0.000556, "mean_absolute_difference_as_percent_of_the_mean_size": 1.7, "mean_absolute_difference_in_changes_between_members_as_percent_of_their_mean_size": 4.9}, "RPBE against r²SCAN": {"on_each_member's_sign": {"agree": 17, "disagree": 0, "too_close_to_tell": 1}, "on_each_pair's_order": {"agree": 109, "disagree": 0, "too_close_to_tell": 44}, "mean_difference": 0.0161, "mean_absolute_difference_as_percent_of_the_mean_size": 7.1, "mean_absolute_difference_in_changes_between_members_as_percent_of_their_mean_size": 11.1}}}, {"quantity": "change in the ideal work of separation, in eV for each guest, when the boundary is parted into two free faces, with the guest in its lowest form on or just under either face", "methods_and_checks": ["r²SCAN relaxations, from a learned potential's search, with the other methods as single points on those structures, scaled to their own lattices. They're at 0 K, with one guest in a small periodic cell. In our tests on 14 cases in metals, twice the area moved the lowest segregation energy by 0.04 eV on average (6% of the mean size, and at most 0.20 eV), and the change in the work of separation by 0.05 eV on average (5% of the mean size, and at most 0.39 eV). Harder searches on other potentials found a form over 0.05 eV lower, in the bulk or at the boundary, in none of 40 random cases, and on the faces in 1 of 40. This sort passed its lab check, of the sign of a guest's effect on cohesion in metals. Most of those measurements are loose, and the size of the change is unchecked."], "members": [{"member": "Σ3 (111)[1-10] symmetric tilt boundary", "r²SCAN": -0.44, "PBEsol": -0.38, "RPBE": -0.29}, {"member": "Σ11 (113)[1-10] symmetric tilt boundary", "r²SCAN": -0.4, "PBEsol": -0.32, "RPBE": -0.25}, {"member": "Σ7 (111) twist boundary", "r²SCAN": -0.35, "PBEsol": -0.29, "RPBE": -0.23}, {"member": "Σ3 (112)[1-10] symmetric tilt boundary", "r²SCAN": -0.26, "PBEsol": -0.21, "RPBE": -0.1}, {"member": "Σ9 (114)[1-10] symmetric tilt boundary", "r²SCAN": -0.23, "PBEsol": -0.18, "RPBE": -0.1}, {"member": "Σ9 (111)/(-1-15)[1-10] asymmetric tilt boundary", "r²SCAN": -0.22, "PBEsol": -0.17, "RPBE": -0.09}, {"member": "Σ27 (115)[1-10] symmetric tilt boundary", "r²SCAN": -0.28, "PBEsol": -0.22, "RPBE": -0.12}, {"member": "Σ11 (332)[1-10] symmetric tilt boundary", "r²SCAN": -0.25, "PBEsol": -0.19, "RPBE": -0.1}, {"member": "Σ5 (001) twist boundary", "r²SCAN": -0.17, "PBEsol": -0.1, "RPBE": -0.04}, {"member": "Σ13 (320)[001] symmetric tilt boundary", "r²SCAN": -0.14, "PBEsol": -0.07, "RPBE": 0.02}, {"member": "Σ9 (221)[1-10] symmetric tilt boundary", "r²SCAN": -0.2, "PBEsol": -0.13, "RPBE": -0.05}, {"member": "Σ19 (331)[1-10] symmetric tilt boundary", "r²SCAN": -0.24, "PBEsol": -0.18, "RPBE": -0.1}, {"member": "Σ13 (431)[-111] symmetric tilt boundary", "r²SCAN": -0.12, "PBEsol": -0.05, "RPBE": 0.04}, {"member": "Σ13 (510)[001] symmetric tilt boundary", "r²SCAN": -0.11, "PBEsol": -0.04, "RPBE": 0.04}, {"member": "Σ7 (321)[-111] symmetric tilt boundary", "r²SCAN": -0.02, "PBEsol": 0.04, "RPBE": 0.12}, {"member": "Σ5 (310)[001] symmetric tilt boundary", "r²SCAN": -0.12, "PBEsol": -0.05, "RPBE": 0.01}, {"member": "Σ17 (410)[001] symmetric tilt boundary", "r²SCAN": -0.13, "PBEsol": -0.05, "RPBE": 0.01}, {"member": "Σ5 (210)[001] symmetric tilt boundary", "r²SCAN": -0.1, "PBEsol": -0.02, "RPBE": 0.05}], "agreement": {"margin": 0.05, "all methods": {"on_each_member's_sign": {"agree": 9, "disagree": 0, "too_close_to_tell": 9}, "on_each_pair's_order": {"agree": 110, "disagree": 0, "too_close_to_tell": 43}}, "PBEsol against r²SCAN": {"on_each_member's_sign": {"agree": 12, "disagree": 0, "too_close_to_tell": 6}, "on_each_pair's_order": {"agree": 111, "disagree": 0, "too_close_to_tell": 42}, "mean_difference": 0.065, "mean_absolute_difference_as_percent_of_the_mean_size": 31.0, "mean_absolute_difference_in_changes_between_members_as_percent_of_their_mean_size": 8.9}, "RPBE against r²SCAN": {"on_each_member's_sign": {"agree": 9, "disagree": 0, "too_close_to_tell": 9}, "on_each_pair's_order": {"agree": 110, "disagree": 0, "too_close_to_tell": 43}, "mean_difference": 0.144, "mean_absolute_difference_as_percent_of_the_mean_size": 68.8, "mean_absolute_difference_in_changes_between_members_as_percent_of_their_mean_size": 11.3}}}]}